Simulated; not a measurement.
{"series": "Core-level shifts of C in α-Al₂O₃", "what_changes": "its site, its partner and the charge", "about": "These values are gathered from the members' own records, and the series may have further members that aren't given here. A pair of members is compared in the methods that have both. The methods disagree on it if two put it in opposite orders, each by more than any stated margin, and it's otherwise too close to tell if one is within that margin. Signs are counted likewise. A percentage is null where the mean size is within the margin. Agreement between methods doesn't show that they're right.", "quantities": [{"quantity": "its C 1s shift, against the line of C_Al(+1) in the same crystal, in eV", "methods_and_checks": ["Each is a ΔSCF shift in VASP, with a whole core hole, on r²SCAN's structure in a cell of 190 sites, and is positive for a higher binding energy. A small v is a vacancy. This method missed its lab check: r²SCAN's shifts of hosts' atoms were a mean 56% off those measured for the same bonds at surfaces, at interfaces and in films, mostly too large at charged defects and too small at neutral ones, and its shifts of guests were 89% off. That of Si–H in silicon had the wrong sign, and no metal's line was checked."], "members": [{"member": "C_Al(-1)", "note": "The C has 3 O at 1.50 Å and 1 Al at 2.10 Å. With the hole in the reference the lowest empty level lies only 0.16 eV in r²SCAN and 0.14 eV in PBEsol above the highest filled one, at this k-point. So some charge may have fallen towards that hole, or another final state may lie close by, and this shift is less sure.", "r²SCAN": -4.66, "HSE06": -4.89, "PBEsol": -4.2}, {"member": "C_Al–C_Al(+2)", "note": "The C has 3 O at 1.27 to 1.32 Å. With the hole the lowest empty level lies only 0.07 eV in r²SCAN and 0.08 eV in PBEsol above the highest filled one, at this k-point. So some charge may have fallen towards that hole, or another final state may lie close by, and this shift is less sure. With the hole in the reference the lowest empty level lies only 0.16 eV in r²SCAN and 0.14 eV in PBEsol above the highest filled one, at this k-point. So some charge may have fallen towards that hole, or another final state may lie close by, and this shift is less sure.", "r²SCAN": 0.09, "HSE06": 0.03, "PBEsol": 0.12}, {"member": "C_Al–C_Al(-2)", "note": "The C has 1 C at 1.31 Å and 2 O at 1.32 to 1.42 Å. With the hole in the reference the lowest empty level lies only 0.16 eV in r²SCAN and 0.14 eV in PBEsol above the highest filled one, at this k-point. So some charge may have fallen towards that hole, or another final state may lie close by, and this shift is less sure.", "r²SCAN": -5.66, "HSE06": -6.01, "PBEsol": -5.25}, {"member": "C_Al–C_O(+3), its first C", "note": "The C has 3 O at 1.38 to 1.52 Å and 1 C at 1.49 Å. With the hole in the reference the lowest empty level lies only 0.16 eV in r²SCAN and 0.14 eV in PBEsol above the highest filled one, at this k-point. So some charge may have fallen towards that hole, or another final state may lie close by, and this shift is less sure.", "r²SCAN": -0.74, "HSE06": -0.98, "PBEsol": -0.47}, {"member": "C_Al–C_O(+3), its second C", "note": "The C has 2 O at 1.48 to 1.51 Å, 1 C at 1.49 Å and 1 Al at 2.16 Å. With the hole in the reference the lowest empty level lies only 0.16 eV in r²SCAN and 0.14 eV in PBEsol above the highest filled one, at this k-point. So some charge may have fallen towards that hole, or another final state may lie close by, and this shift is less sure.", "r²SCAN": -3.53, "HSE06": -3.82, "PBEsol": -3.07}, {"member": "C_Al–C_O(-1), its first C", "note": "The C has 1 C at 1.32 Å and 2 O at 1.43 to 1.46 Å. With the hole in the reference the lowest empty level lies only 0.16 eV in r²SCAN and 0.14 eV in PBEsol above the highest filled one, at this k-point. So some charge may have fallen towards that hole, or another final state may lie close by, and this shift is less sure.", "r²SCAN": -5.0, "HSE06": -5.24, "PBEsol": -4.61}, {"member": "C_Al–C_O(-1), its second C", "note": "The C has 1 C at 1.32 Å and 3 Al at 1.94 to 2.08 Å. With the hole in the reference the lowest empty level lies only 0.16 eV in r²SCAN and 0.14 eV in PBEsol above the highest filled one, at this k-point. So some charge may have fallen towards that hole, or another final state may lie close by, and this shift is less sure.", "r²SCAN": -10.67, "HSE06": -11.0, "PBEsol": -9.91}, {"member": "C_Al–C_O(-3), its first C", "note": "The C has 1 C at 1.25 Å and 3 Al at 1.96 to 2.11 Å. With the hole in the reference the lowest empty level lies only 0.16 eV in r²SCAN and 0.14 eV in PBEsol above the highest filled one, at this k-point. So some charge may have fallen towards that hole, or another final state may lie close by, and this shift is less sure.", "r²SCAN": -10.97, "HSE06": -11.21, "PBEsol": -10.26}, {"member": "C_Al–C_O(-3), its second C", "note": "The C has 1 C at 1.25 Å and 1 Al at 2.06 Å. With the hole in the reference the lowest empty level lies only 0.16 eV in r²SCAN and 0.14 eV in PBEsol above the highest filled one, at this k-point. So some charge may have fallen towards that hole, or another final state may lie close by, and this shift is less sure.", "r²SCAN": -9.47, "HSE06": -9.54, "PBEsol": -8.88}, {"member": "C_Al–Ca_Al(-2)", "note": "The C has 2 O at 1.32 to 1.40 Å, 1 Al at 2.25 Å and 1 Ca at 2.79 Å. With the hole in the reference the lowest empty level lies only 0.16 eV in r²SCAN and 0.14 eV in PBEsol above the highest filled one, at this k-point. So some charge may have fallen towards that hole, or another final state may lie close by, and this shift is less sure.", "r²SCAN": -4.99, "HSE06": -4.9, "PBEsol": -4.67}, {"member": "C_Al–Ca_Al(0)", "note": "The C has 3 O at 1.25 to 1.33 Å and 1 Ca at 2.99 Å. With the hole in the reference the lowest empty level lies only 0.16 eV in r²SCAN and 0.14 eV in PBEsol above the highest filled one, at this k-point. So some charge may have fallen towards that hole, or another final state may lie close by, and this shift is less sure.", "r²SCAN": -0.51, "HSE06": -0.51, "PBEsol": -0.5}, {"member": "C_Al–Cl_O(+2)", "note": "The C has 3 O at 1.29 to 1.30 Å. With the hole the lowest empty level lies only 0.19 eV in r²SCAN and 0.15 eV in PBEsol above the highest filled one, at this k-point. So some charge may have fallen towards that hole, or another final state may lie close by, and this shift is less sure. With the hole in the reference the lowest empty level lies only 0.16 eV in r²SCAN and 0.14 eV in PBEsol above the highest filled one, at this k-point. So some charge may have fallen towards that hole, or another final state may lie close by, and this shift is less sure.", "r²SCAN": 0.18, "HSE06": 0.2, "PBEsol": 0.2}, {"member": "C_Al–Cl_O(0)", "note": "The C has 2 O at 1.39 to 1.41 Å, 1 Cl at 2.01 Å and 1 Al at 2.17 Å. With the hole in the reference the lowest empty level lies only 0.16 eV in r²SCAN and 0.14 eV in PBEsol above the highest filled one, at this k-point. So some charge may have fallen towards that hole, or another final state may lie close by, and this shift is less sure.", "r²SCAN": -4.05, "HSE06": -4.09, "PBEsol": -3.71}, {"member": "C_Al–F_O(+2)", "note": "The C has 3 O at 1.30 to 1.31 Å. With the hole the lowest empty level lies only 0.12 eV in r²SCAN and 0.11 eV in PBEsol above the highest filled one, at this k-point. So some charge may have fallen towards that hole, or another final state may lie close by, and this shift is less sure. With the hole in the reference the lowest empty level lies only 0.16 eV in r²SCAN and 0.14 eV in PBEsol above the highest filled one, at this k-point. So some charge may have fallen towards that hole, or another final state may lie close by, and this shift is less sure.", "r²SCAN": 0.37, "HSE06": 0.35, "PBEsol": 0.36}, {"member": "C_Al–F_O(0)", "note": "The C has 3 O at 1.49 to 1.52 Å and 1 Al at 2.11 Å. With the hole in the reference the lowest empty level lies only 0.16 eV in r²SCAN and 0.14 eV in PBEsol above the highest filled one, at this k-point. So some charge may have fallen towards that hole, or another final state may lie close by, and this shift is less sure.", "r²SCAN": -4.32, "HSE06": -4.55, "PBEsol": -3.86}, {"member": "C_Al–Ga_Al(+1)", "note": "The C has 3 O at 1.30 Å. With the hole the lowest empty level lies only 0.17 eV in r²SCAN and 0.13 eV in PBEsol above the highest filled one, at this k-point. So some charge may have fallen towards that hole, or another final state may lie close by, and this shift is less sure. With the hole in the reference the lowest empty level lies only 0.16 eV in r²SCAN and 0.13 eV in PBEsol above the highest filled one, at this k-point. So some charge may have fallen towards that hole, or another final state may lie close by, and this shift is less sure.", "r²SCAN": -0.03, "HSE06": -0.03, "PBEsol": -0.03}, {"member": "C_Al–Ge_Al(+2)", "note": "The C has 3 O at 1.30 Å. With the hole the lowest empty level lies only 0.20 eV in r²SCAN and 0.18 eV in PBEsol above the highest filled one, at this k-point, and the far atoms feel only part of the charge that they do of a hole in the perfect crystal (70% in PBEsol). So some charge may have fallen towards that hole, or another final state may lie close by, and this shift is less sure. With the hole in the reference the lowest empty level lies only 0.16 eV in r²SCAN and 0.13 eV in PBEsol above the highest filled one, at this k-point. So some charge may have fallen towards that hole, or another final state may lie close by, and this shift is less sure.", "r²SCAN": 0.33, "HSE06": 0.3, "PBEsol": 0.33}, {"member": "C_Al–Ge_Al(0)", "note": "The C has 3 O at 1.50 to 1.51 Å and 1 Al at 2.10 Å. With the hole in the reference the lowest empty level lies only 0.16 eV in r²SCAN and 0.13 eV in PBEsol above the highest filled one, at this k-point. So some charge may have fallen towards that hole, or another final state may lie close by, and this shift is less sure.", "r²SCAN": -4.37, "HSE06": -4.59, "PBEsol": -3.9}, {"member": "C_Al–H_i(+2)", "note": "The C has 3 O at 1.29 Å. With the hole the lowest empty level lies only 0.14 eV in r²SCAN and 0.10 eV in PBEsol above the highest filled one, at this k-point, and the far atoms feel only part of the charge that they do of a hole in the perfect crystal (70% in PBEsol). So some charge may have fallen towards that hole, or another final state may lie close by, and this shift is less sure. With the hole in the reference the lowest empty level lies only 0.16 eV in r²SCAN and 0.14 eV in PBEsol above the highest filled one, at this k-point. So some charge may have fallen towards that hole, or another final state may lie close by, and this shift is less sure.", "r²SCAN": 0.37, "HSE06": 0.37, "PBEsol": 0.37}, {"member": "C_Al–H_i(0)", "note": "The C has 1 H at 1.04 Å and 3 O at 1.45 Å. With the hole in the reference the lowest empty level lies only 0.16 eV in r²SCAN and 0.14 eV in PBEsol above the highest filled one, at this k-point. So some charge may have fallen towards that hole, or another final state may lie close by, and this shift is less sure.", "r²SCAN": -2.78, "HSE06": -3.08, "PBEsol": -2.5}, {"member": "C_Al–Hf_Al(+2)", "note": "The C has 3 O at 1.30 Å. With the hole the far atoms feel only part of the charge that they do of a hole in the perfect crystal (72% in PBEsol). So some charge may have fallen towards that hole, or another final state may lie close by, and this shift is less sure. With the hole in the reference the lowest empty level lies only 0.16 eV in r²SCAN and 0.14 eV in PBEsol above the highest filled one, at this k-point. So some charge may have fallen towards that hole, or another final state may lie close by, and this shift is less sure.", "r²SCAN": 0.31, "HSE06": 0.28, "PBEsol": 0.32}, {"member": "C_Al–La_Al(+1)", "note": "The C has 3 O at 1.29 to 1.30 Å and 1 La at 3.26 Å. With the hole the lowest empty level lies only 0.10 eV in r²SCAN and 0.08 eV in PBEsol above the highest filled one, at this k-point, and the far atoms feel only part of the charge that they do of a hole in the perfect crystal (65% in r²SCAN and 63% in PBEsol). So some charge may have fallen towards that hole, or another final state may lie close by, and this shift is less sure. With the hole in the reference the lowest empty level lies only 0.16 eV in r²SCAN and 0.14 eV in PBEsol above the highest filled one, at this k-point. So some charge may have fallen towards that hole, or another final state may lie close by, and this shift is less sure.", "r²SCAN": -0.13, "HSE06": -0.06, "PBEsol": -0.13}, {"member": "C_Al–La_Al(-1)", "note": "The C has 2 O at 1.36 to 1.38 Å and 1 La at 2.93 Å. With the hole in the reference the lowest empty level lies only 0.16 eV in r²SCAN and 0.14 eV in PBEsol above the highest filled one, at this k-point. So some charge may have fallen towards that hole, or another final state may lie close by, and this shift is less sure.", "r²SCAN": -5.08, "HSE06": -4.95, "PBEsol": -4.74}, {"member": "C_Al–Mg_Al(0)", "note": "The C has 3 O at 1.28 to 1.32 Å. With the hole the lowest empty level lies only 0.15 eV in PBEsol above the highest filled one, at this k-point. So some charge may have fallen towards that hole, or another final state may lie close by, and this shift is less sure. With the hole in the reference the lowest empty level lies only 0.16 eV in r²SCAN and 0.14 eV in PBEsol above the highest filled one, at this k-point. So some charge may have fallen towards that hole, or another final state may lie close by, and this shift is less sure.", "r²SCAN": -0.44, "HSE06": -0.45, "PBEsol": -0.43}, {"member": "C_Al–N_O(-2)", "note": "The C has 1 N at 1.22 Å. With the hole in the reference the lowest empty level lies only 0.16 eV in r²SCAN and 0.14 eV in PBEsol above the highest filled one, at this k-point. So some charge may have fallen towards that hole, or another final state may lie close by, and this shift is less sure.", "r²SCAN": -7.14, "HSE06": -6.96, "PBEsol": -6.72}, {"member": "C_Al–N_O(0)", "note": "The C has 1 N at 1.29 Å and 2 O at 1.36 to 1.37 Å. With the hole in the reference the lowest empty level lies only 0.16 eV in r²SCAN and 0.14 eV in PBEsol above the highest filled one, at this k-point. So some charge may have fallen towards that hole, or another final state may lie close by, and this shift is less sure.", "r²SCAN": -2.21, "HSE06": -2.35, "PBEsol": -2.03}, {"member": "C_Al–O_i(+1)", "note": "The C has 4 O at 1.38 to 1.42 Å. With the hole in the reference the lowest empty level lies only 0.16 eV in r²SCAN and 0.14 eV in PBEsol above the highest filled one, at this k-point. So some charge may have fallen towards that hole, or another final state may lie close by, and this shift is less sure.", "r²SCAN": 0.14, "HSE06": -0.05, "PBEsol": 0.3}, {"member": "C_Al–O_i(-1)", "note": "The C has 3 O at 1.17 to 1.41 Å. With the hole in the reference the lowest empty level lies only 0.16 eV in r²SCAN and 0.14 eV in PBEsol above the highest filled one, at this k-point. So some charge may have fallen towards that hole, or another final state may lie close by, and this shift is less sure.", "r²SCAN": -2.99, "HSE06": -3.04, "PBEsol": -2.82}, {"member": "C_Al–O_i(-3)", "note": "The C has 2 O at 1.25 to 1.28 Å and 1 Al at 1.86 Å. With the hole in the reference the lowest empty level lies only 0.16 eV in r²SCAN and 0.14 eV in PBEsol above the highest filled one, at this k-point. So some charge may have fallen towards that hole, or another final state may lie close by, and this shift is less sure.", "r²SCAN": -6.2, "HSE06": -6.24, "PBEsol": -5.86}, {"member": "C_Al–Si_Al(+2)", "note": "The C has 3 O at 1.30 Å. With the hole the lowest empty level lies only 0.18 eV in r²SCAN and 0.15 eV in PBEsol above the highest filled one, at this k-point, and the far atoms feel only part of the charge that they do of a hole in the perfect crystal (70% in PBEsol). So some charge may have fallen towards that hole, or another final state may lie close by, and this shift is less sure. With the hole in the reference the lowest empty level lies only 0.16 eV in r²SCAN and 0.14 eV in PBEsol above the highest filled one, at this k-point. So some charge may have fallen towards that hole, or another final state may lie close by, and this shift is less sure.", "r²SCAN": 0.35, "HSE06": 0.33, "PBEsol": 0.35}, {"member": "C_Al–Si_Al(0)", "note": "The C has 3 O at 1.50 Å and 1 Al at 2.10 Å. With the hole in the reference the lowest empty level lies only 0.16 eV in r²SCAN and 0.14 eV in PBEsol above the highest filled one, at this k-point. So some charge may have fallen towards that hole, or another final state may lie close by, and this shift is less sure.", "r²SCAN": -4.35, "HSE06": -4.57, "PBEsol": -3.88}, {"member": "C_Al–Y_Al(+1)", "note": "The C has 3 O at 1.30 Å and 1 Y at 3.12 Å. With the hole the lowest empty level lies only 0.04 eV in r²SCAN and 0.03 eV in PBEsol above the highest filled one, at this k-point. So some charge may have fallen towards that hole, or another final state may lie close by, and this shift is less sure. With the hole in the reference the lowest empty level lies only 0.16 eV in r²SCAN and 0.14 eV in PBEsol above the highest filled one, at this k-point. So some charge may have fallen towards that hole, or another final state may lie close by, and this shift is less sure.", "r²SCAN": 0.05, "HSE06": 0.07, "PBEsol": 0.04}, {"member": "C_Al–Y_Al(-1)", "note": "The C has 3 O at 1.47 to 1.52 Å and 1 Al at 2.07 Å. With the hole in the reference the lowest empty level lies only 0.16 eV in r²SCAN and 0.14 eV in PBEsol above the highest filled one, at this k-point. So some charge may have fallen towards that hole, or another final state may lie close by, and this shift is less sure.", "r²SCAN": -4.64, "HSE06": -4.87, "PBEsol": -4.18}, {"member": "C_Al–Zn_Al(0)", "note": "The C has 3 O at 1.28 to 1.32 Å. With the hole the lowest empty level lies only 0.17 eV in PBEsol above the highest filled one, at this k-point. So some charge may have fallen towards that hole, or another final state may lie close by, and this shift is less sure. With the hole in the reference the lowest empty level lies only 0.16 eV in r²SCAN and 0.13 eV in PBEsol above the highest filled one, at this k-point. So some charge may have fallen towards that hole, or another final state may lie close by, and this shift is less sure.", "r²SCAN": -0.5, "HSE06": -0.49, "PBEsol": -0.49}, {"member": "C_Al–Zr_Al(+2)", "note": "The C has 3 O at 1.30 Å. With the hole the lowest empty level lies only 0.19 eV in PBEsol above the highest filled one, at this k-point, and the far atoms feel only part of the charge that they do of a hole in the perfect crystal (72% in PBEsol). So some charge may have fallen towards that hole, or another final state may lie close by, and this shift is less sure. With the hole in the reference the lowest empty level lies only 0.16 eV in r²SCAN and 0.14 eV in PBEsol above the highest filled one, at this k-point. So some charge may have fallen towards that hole, or another final state may lie close by, and this shift is less sure.", "r²SCAN": 0.31, "HSE06": 0.28, "PBEsol": 0.32}, {"member": "C_Al–v_Al(-2)", "note": "The C has 3 O at 1.29 Å. With the hole the lowest empty level lies only 0.03 eV in r²SCAN and 0.03 eV in PBEsol above the highest filled one, at this k-point, and the far atoms feel only part of the charge that they do of a hole in the perfect crystal (67% in r²SCAN and 64% in PBEsol). So some charge may have fallen towards that hole, or another final state may lie close by, and this shift is less sure. With the hole in the reference the lowest empty level lies only 0.16 eV in r²SCAN and 0.14 eV in PBEsol above the highest filled one, at this k-point. So some charge may have fallen towards that hole, or another final state may lie close by, and this shift is less sure.", "r²SCAN": -0.94, "HSE06": -0.91, "PBEsol": -0.93}, {"member": "C_Al–v_O(+1)", "note": "The C has 2 O at 1.34 to 1.35 Å. With the hole in the reference the lowest empty level lies only 0.16 eV in r²SCAN and 0.14 eV in PBEsol above the highest filled one, at this k-point. So some charge may have fallen towards that hole, or another final state may lie close by, and this shift is less sure.", "r²SCAN": -3.35, "HSE06": -3.33, "PBEsol": -3.06}, {"member": "C_Al–v_O(+3)", "note": "The C has 3 O at 1.29 to 1.30 Å. With the hole the lowest empty level lies only 0.03 eV in r²SCAN and 0.03 eV in PBEsol above the highest filled one, at this k-point. So some charge may have fallen towards that hole, or another final state may lie close by, and this shift is less sure. With the hole in the reference the lowest empty level lies only 0.16 eV in r²SCAN and 0.14 eV in PBEsol above the highest filled one, at this k-point. So some charge may have fallen towards that hole, or another final state may lie close by, and this shift is less sure.", "r²SCAN": 0.67, "HSE06": 0.66, "PBEsol": 0.67}, {"member": "C_O(+2)", "note": "The C has 2 O at 1.54 to 1.60 Å and 3 Al at 2.02 to 2.14 Å. With the hole in the reference the lowest empty level lies only 0.16 eV in r²SCAN and 0.14 eV in PBEsol above the highest filled one, at this k-point. So some charge may have fallen towards that hole, or another final state may lie close by, and this shift is less sure.", "r²SCAN": -5.07, "HSE06": -5.28, "PBEsol": -4.51}, {"member": "C_O(-2)", "note": "The C has 5 Al at 1.88 to 2.00 Å. With the hole in the reference the lowest empty level lies only 0.16 eV in r²SCAN and 0.14 eV in PBEsol above the highest filled one, at this k-point. So some charge may have fallen towards that hole, or another final state may lie close by, and this shift is less sure.", "r²SCAN": -12.89, "HSE06": -13.14, "PBEsol": -11.97}, {"member": "C_O–C_O(+2), its first C", "note": "The C has 1 C at 1.25 Å and 3 Al at 2.01 to 2.13 Å. With the hole in the reference the lowest empty level lies only 0.16 eV in r²SCAN and 0.14 eV in PBEsol above the highest filled one, at this k-point. So some charge may have fallen towards that hole, or another final state may lie close by, and this shift is less sure.", "r²SCAN": -7.0, "HSE06": -7.17, "PBEsol": -6.44}, {"member": "C_O–C_O(+2), its second C", "note": "The C has 1 C at 1.25 Å and 2 Al at 2.06 to 2.19 Å. With the hole in the reference the lowest empty level lies only 0.16 eV in r²SCAN and 0.14 eV in PBEsol above the highest filled one, at this k-point. So some charge may have fallen towards that hole, or another final state may lie close by, and this shift is less sure.", "r²SCAN": -5.66, "HSE06": -5.76, "PBEsol": -5.2}, {"member": "C_O–C_O(-2), its first C", "note": "The C has 4 Al at 1.86 to 2.20 Å and 1 C at 1.90 Å. With the hole in the reference the lowest empty level lies only 0.16 eV in r²SCAN and 0.14 eV in PBEsol above the highest filled one, at this k-point. So some charge may have fallen towards that hole, or another final state may lie close by, and this shift is less sure.", "r²SCAN": -12.27, "HSE06": -12.52, "PBEsol": -11.34}, {"member": "C_O–C_O(-2), its second C", "note": "The C has 4 Al at 1.89 to 2.05 Å and 1 C at 1.90 Å. With the hole in the reference the lowest empty level lies only 0.16 eV in r²SCAN and 0.14 eV in PBEsol above the highest filled one, at this k-point. So some charge may have fallen towards that hole, or another final state may lie close by, and this shift is less sure.", "r²SCAN": -11.91, "HSE06": -12.13, "PBEsol": -11.0}, {"member": "C_O–Ca_Al(+1)", "note": "The C has 2 O at 1.51 to 1.56 Å, 2 Al at 1.92 to 1.93 Å and 1 Ca at 2.46 Å. With the hole in the reference the lowest empty level lies only 0.16 eV in r²SCAN and 0.14 eV in PBEsol above the highest filled one, at this k-point. So some charge may have fallen towards that hole, or another final state may lie close by, and this shift is less sure.", "r²SCAN": -5.97, "HSE06": -6.21, "PBEsol": -5.38}, {"member": "C_O–Cl_O(+1)", "note": "The C has 4 Al at 1.97 to 2.08 Å and 1 Cl at 1.99 Å. With the hole in the reference the lowest empty level lies only 0.16 eV in r²SCAN and 0.14 eV in PBEsol above the highest filled one, at this k-point. So some charge may have fallen towards that hole, or another final state may lie close by, and this shift is less sure.", "r²SCAN": -8.17, "HSE06": -8.27, "PBEsol": -7.56}, {"member": "C_O–Cu_i(-1)", "note": "The C has 4 Al at 1.86 to 1.95 Å and 1 Cu at 1.89 Å. With the hole in the reference the lowest empty level lies only 0.16 eV in r²SCAN and 0.13 eV in PBEsol above the highest filled one, at this k-point. So some charge may have fallen towards that hole, or another final state may lie close by, and this shift is less sure.", "r²SCAN": -12.85, "HSE06": -13.14, "PBEsol": -11.9}, {"member": "C_O–F_O(-3)", "note": "The C has 5 Al at 1.89 to 2.07 Å. With the hole in the reference the lowest empty level lies only 0.16 eV in r²SCAN and 0.14 eV in PBEsol above the highest filled one, at this k-point. So some charge may have fallen towards that hole, or another final state may lie close by, and this shift is less sure.", "r²SCAN": -13.15, "HSE06": -13.41, "PBEsol": -12.23}, {"member": "C_O–Ga_Al(+2)", "note": "The C has 2 O at 1.52 to 1.56 Å, 1 Ga at 1.98 Å and 2 Al at 2.05 to 2.13 Å. With the hole in the reference the lowest empty level lies only 0.16 eV in r²SCAN and 0.13 eV in PBEsol above the highest filled one, at this k-point. So some charge may have fallen towards that hole, or another final state may lie close by, and this shift is less sure.", "r²SCAN": -4.8, "HSE06": -5.04, "PBEsol": -4.24}, {"member": "C_O–Ga_Al(-2)", "note": "The C has 1 Ga at 1.86 Å and 4 Al at 1.88 to 2.01 Å. With the hole in the reference the lowest empty level lies only 0.16 eV in r²SCAN and 0.13 eV in PBEsol above the highest filled one, at this k-point. So some charge may have fallen towards that hole, or another final state may lie close by, and this shift is less sure.", "r²SCAN": -12.32, "HSE06": -12.61, "PBEsol": -11.43}, {"member": "C_O–Ge_Al(-1)", "note": "The C has 1 Ge at 1.78 Å and 3 Al at 1.86 to 1.93 Å. With the hole in the reference the lowest empty level lies only 0.16 eV in r²SCAN and 0.13 eV in PBEsol above the highest filled one, at this k-point. So some charge may have fallen towards that hole, or another final state may lie close by, and this shift is less sure.", "r²SCAN": -12.47, "HSE06": -12.78, "PBEsol": -11.57}, {"member": "C_O–H_i(+1)", "note": "The C has 1 H at 1.08 Å, 1 O at 1.71 Å and 4 Al at 1.99 to 2.22 Å. With the hole in the reference the lowest empty level lies only 0.16 eV in r²SCAN and 0.14 eV in PBEsol above the highest filled one, at this k-point. So some charge may have fallen towards that hole, or another final state may lie close by, and this shift is less sure.", "r²SCAN": -7.12, "HSE06": -7.35, "PBEsol": -6.56}, {"member": "C_O–H_i(+3)", "note": "The C has 1 H at 1.06 Å, 2 O at 1.47 to 1.51 Å and 2 Al at 2.14 to 2.25 Å. With the hole in the reference the lowest empty level lies only 0.16 eV in r²SCAN and 0.14 eV in PBEsol above the highest filled one, at this k-point. So some charge may have fallen towards that hole, or another final state may lie close by, and this shift is less sure.", "r²SCAN": -3.27, "HSE06": -3.58, "PBEsol": -2.89}, {"member": "C_O–H_i(-1)", "note": "The C has 1 H at 1.08 Å and 4 Al at 1.88 to 1.97 Å. With the hole in the reference the lowest empty level lies only 0.16 eV in r²SCAN and 0.14 eV in PBEsol above the highest filled one, at this k-point. So some charge may have fallen towards that hole, or another final state may lie close by, and this shift is less sure.", "r²SCAN": -11.96, "HSE06": -12.27, "PBEsol": -11.14}, {"member": "C_O–Hf_Al(+1)", "note": "The C has 1 O at 1.73 Å, 3 Al at 1.97 to 2.01 Å and 1 Hf at 2.17 Å. With the hole in the reference the lowest empty level lies only 0.16 eV in r²SCAN and 0.14 eV in PBEsol above the highest filled one, at this k-point. So some charge may have fallen towards that hole, or another final state may lie close by, and this shift is less sure.", "r²SCAN": -8.46, "HSE06": -8.65, "PBEsol": -7.74}, {"member": "C_O–Hf_Al(-1)", "note": "The C has 3 Al at 1.85 to 1.94 Å and 1 Hf at 1.97 Å. With the hole in the reference the lowest empty level lies only 0.16 eV in r²SCAN and 0.14 eV in PBEsol above the highest filled one, at this k-point. So some charge may have fallen towards that hole, or another final state may lie close by, and this shift is less sure.", "r²SCAN": -13.04, "HSE06": -13.33, "PBEsol": -12.11}, {"member": "C_O–La_Al(0)", "note": "The C has 1 O at 1.71 Å, 3 Al at 1.90 to 1.98 Å and 1 La at 2.19 Å. With the hole in the reference the lowest empty level lies only 0.16 eV in r²SCAN and 0.14 eV in PBEsol above the highest filled one, at this k-point. So some charge may have fallen towards that hole, or another final state may lie close by, and this shift is less sure.", "r²SCAN": -9.2, "HSE06": -9.39, "PBEsol": -8.45}, {"member": "C_O–Mg_Al(+1)", "note": "The C has 2 O at 1.55 to 1.59 Å, 2 Al at 2.02 to 2.06 Å and 1 Mg at 2.13 Å. With the hole in the reference the lowest empty level lies only 0.16 eV in r²SCAN and 0.14 eV in PBEsol above the highest filled one, at this k-point. So some charge may have fallen towards that hole, or another final state may lie close by, and this shift is less sure.", "r²SCAN": -5.77, "HSE06": -5.99, "PBEsol": -5.19}, {"member": "C_O–N_O(+3)", "note": "The C has 1 N at 1.29 Å, 1 O at 1.47 Å and 2 Al at 2.18 to 2.22 Å. With the hole the lowest empty level lies only 0.19 eV in PBEsol above the highest filled one, at this k-point. So some charge may have fallen towards that hole, or another final state may lie close by, and this shift is less sure. With the hole in the reference the lowest empty level lies only 0.16 eV in r²SCAN and 0.14 eV in PBEsol above the highest filled one, at this k-point. So some charge may have fallen towards that hole, or another final state may lie close by, and this shift is less sure.", "r²SCAN": -2.94, "HSE06": -2.97, "PBEsol": -2.62}, {"member": "C_O–N_O(-1)", "note": "The C has 1 N at 1.85 Å and 4 Al at 1.90 to 2.08 Å. With the hole in the reference the lowest empty level lies only 0.16 eV in r²SCAN and 0.14 eV in PBEsol above the highest filled one, at this k-point. So some charge may have fallen towards that hole, or another final state may lie close by, and this shift is less sure.", "r²SCAN": -10.75, "HSE06": -10.96, "PBEsol": -9.91}, {"member": "C_O–Si_Al(-1)", "note": "The C has 1 Si at 1.72 Å and 3 Al at 1.86 to 1.93 Å. With the hole in the reference the lowest empty level lies only 0.16 eV in r²SCAN and 0.14 eV in PBEsol above the highest filled one, at this k-point. So some charge may have fallen towards that hole, or another final state may lie close by, and this shift is less sure.", "r²SCAN": -13.05, "HSE06": -13.33, "PBEsol": -12.12}, {"member": "C_O–Si_Al(-3)", "note": "The C has 1 Si at 1.70 Å and 3 Al at 1.88 to 1.96 Å. With the hole in the reference the lowest empty level lies only 0.16 eV in r²SCAN and 0.14 eV in PBEsol above the highest filled one, at this k-point. So some charge may have fallen towards that hole, or another final state may lie close by, and this shift is less sure.", "r²SCAN": -13.67, "HSE06": -13.94, "PBEsol": -12.72}, {"member": "C_O–Zn_Al(+1)", "note": "The C has 2 O at 1.56 to 1.57 Å, 1 Zn at 2.01 Å and 2 Al at 2.02 to 2.16 Å. With the hole in the reference the lowest empty level lies only 0.16 eV in r²SCAN and 0.13 eV in PBEsol above the highest filled one, at this k-point. So some charge may have fallen towards that hole, or another final state may lie close by, and this shift is less sure.", "r²SCAN": -5.62, "HSE06": -5.84, "PBEsol": -5.03}, {"member": "C_O–Zr_Al(+1)", "note": "The C has 1 O at 1.71 Å, 3 Al at 1.97 to 2.03 Å and 1 Zr at 2.16 Å. With the hole in the reference the lowest empty level lies only 0.16 eV in r²SCAN and 0.14 eV in PBEsol above the highest filled one, at this k-point. So some charge may have fallen towards that hole, or another final state may lie close by, and this shift is less sure.", "r²SCAN": -8.42, "HSE06": -8.63, "PBEsol": -7.69}, {"member": "C_O–Zr_Al(-1)", "note": "The C has 3 Al at 1.86 to 1.95 Å and 1 Zr at 1.96 Å. With the hole in the reference the lowest empty level lies only 0.16 eV in r²SCAN and 0.14 eV in PBEsol above the highest filled one, at this k-point. So some charge may have fallen towards that hole, or another final state may lie close by, and this shift is less sure.", "r²SCAN": -12.91, "HSE06": -13.21, "PBEsol": -11.98}, {"member": "C_O–v_O(+2)", "note": "The C has 1 O at 1.75 Å and 3 Al at 1.96 to 2.13 Å. With the hole in the reference the lowest empty level lies only 0.16 eV in r²SCAN and 0.14 eV in PBEsol above the highest filled one, at this k-point. So some charge may have fallen towards that hole, or another final state may lie close by, and this shift is less sure.", "r²SCAN": -7.32, "HSE06": -7.49, "PBEsol": -6.62}, {"member": "C_O–v_O(0)", "note": "The C has 4 Al at 1.87 to 1.99 Å. With the hole in the reference the lowest empty level lies only 0.16 eV in r²SCAN and 0.14 eV in PBEsol above the highest filled one, at this k-point. So some charge may have fallen towards that hole, or another final state may lie close by, and this shift is less sure.", "r²SCAN": -12.08, "HSE06": -12.34, "PBEsol": -11.17}, {"member": "C_i(+2)", "note": "The C has 3 O at 1.42 to 1.51 Å and 1 Al at 1.98 Å. In the search for starts, the same atoms had a lower state as another defect, so this one is metastable. With the hole in the reference the lowest empty level lies only 0.16 eV in r²SCAN and 0.14 eV in PBEsol above the highest filled one, at this k-point. So some charge may have fallen towards that hole, or another final state may lie close by, and this shift is less sure.", "r²SCAN": -2.6, "HSE06": -2.84, "PBEsol": -2.21}, {"member": "C_i(+4)", "note": "The C has 4 O at 1.37 to 1.43 Å and 2 Al at 2.18 to 2.24 Å. In the search for starts, the same atoms had a lower state as another defect, so this one is metastable. With the hole in the reference the lowest empty level lies only 0.16 eV in r²SCAN and 0.14 eV in PBEsol above the highest filled one, at this k-point. So some charge may have fallen towards that hole, or another final state may lie close by, and this shift is less sure.", "r²SCAN": 2.23, "HSE06": 1.95, "PBEsol": 2.35}, {"member": "C_i(0)", "note": "The C has 1 O at 1.31 Å and 2 Al at 1.91 to 1.96 Å. With the hole in the reference the lowest empty level lies only 0.16 eV in r²SCAN and 0.14 eV in PBEsol above the highest filled one, at this k-point. So some charge may have fallen towards that hole, or another final state may lie close by, and this shift is less sure.", "r²SCAN": -7.29, "HSE06": -7.24, "PBEsol": -6.77}], "agreement": {"margin": 0.1, "all methods": {"on_each_member's_sign": {"agree": 65, "disagree": 0, "too_close_to_tell": 5}, "on_each_pair's_order": {"agree": 2324, "disagree": 11, "too_close_to_tell": 80}}, "HSE06 against r²SCAN": {"on_each_member's_sign": {"agree": 65, "disagree": 0, "too_close_to_tell": 5}, "on_each_pair's_order": {"agree": 2341, "disagree": 4, "too_close_to_tell": 70}, "mean_difference": -0.148, "mean_absolute_difference_as_percent_of_the_mean_size": 2.9, "mean_absolute_difference_in_changes_between_members_as_percent_of_their_mean_size": 2.8}, "PBEsol against r²SCAN": {"on_each_member's_sign": {"agree": 67, "disagree": 0, "too_close_to_tell": 3}, "on_each_pair's_order": {"agree": 2345, "disagree": 0, "too_close_to_tell": 70}, "mean_difference": 0.447, "mean_absolute_difference_as_percent_of_the_mean_size": 7.9, "mean_absolute_difference_in_changes_between_members_as_percent_of_their_mean_size": 7.0}}}]}